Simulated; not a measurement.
{"property": "nucleation of a metal on a surface: a small cluster, flat against heaped", "metal": "Mg", "atoms": 6, "substrate": "bare β-Mo₂N(001)", "series": ["Mg clusters on bare β-Mo₂N(001), by the number of atoms", "Clusters of 6 atoms on bare β-Mo₂N(001), by the metal", "Clusters of 6 Mg atoms, by the substrate"], "slab": "The slab was cut from the bulk crystal, with 4 atomic layers. The lowest 2 are held at the bulk's places. Its cell has 96 atoms. In r²SCAN+rVV10 this slab is slightly lower with weak magnetic moments, which may be an artefact of the functional.", "method": "Plane-wave PAW DFT, with a dipole correction, a 3×3 k-mesh and 0.15 eV of Gaussian smearing, from which the energies are extrapolated to none. PBEsol (cutoff 510 eV) chose the structures. r²SCAN+rVV10 (510 eV) and RPBE (510 eV) relaxed those again wherever they give a value, with no wider search. All are on r²SCAN+rVV10's lattice. In the DFT code each final energy had a search for lower electronic states with collinear spins, which doesn't try every magnetic order. There is no spin–orbit, zero-point or thermal term, and no vibrations were calculated. The free atom is in each method's lowest state, which needn't be the real atom's.", "search": "The learned potentials PET-MAD-S v1.6.0 and PET-OMat-S v1.0.0 (with D3) and a third one relaxed 490 random, grown and altered starts, and any that split or came within 4.3 Å of its periodic image was dropped. PBEsol at 450 eV on a 2×2 k-mesh shifted off Γ began to relax 21 of their low structures, and went on with 7, of which 3 had the full settings. A potential also chose some of the relaxations' steps, but every structure here ends on DFT's own forces (at most 0.06 eV/Å, or 0.08 in the other relaxed methods).", "definitions": "A cluster is heaped if an atom sits on top of others, or stands over 1.2 Å above one and clearly further from the slab, so an upright one counts. Any other is called flat, and can be tilted, puckered or even three-dimensional. Either may be a saddle. One under which a bond of the slab has parted counts apart, as reacted. Reactions, alloying and defects weren't searched for. But for their difference, the energies are of the lower of flat and heaped, and a positive binding is a gain.", "known_errors": "This method missed our own marks against measurements. In r²SCAN+rVV10, dimers' binding on metals had a median error of 47% (0.09 eV; always guessing the measured median gives 34%), too strong in 6 of 14, with the right sign in 10 of 11 changes over 0.1 eV. Lone atoms' binding, nearly all on metals, had a median error of 26% (0.53 eV; always guessing the measured median gives 15%), too strong in 21 of 26, with the right sign in 48 of 62 changes over 0.1 eV. Whether the flat cluster of six is the lower gave the observed wetting in 50 of 59 pairs, and wrongly said 'wets' in 9 and 'does not wet' in 0, while guessing that metals alone are wetted gets 50. No nitride, silica or passivated face was among these. A search of twice the effort from another seed, on 25 random pairs of this sort, ended over 0.1 eV lower for 8 of 129 structures and as much higher for 1 (by at most 1.2 eV, or 11% of that one's binding against free atoms). It found 6 forms that the first hadn't, and missed 3. With a denser mesh (and a metal one layer thicker) or a wider sheet, the binding per atom of 12 clusters of four against free atoms moved by at most 0.09 eV (2%). Heaped less flat moved by at most 0.11 eV (10% of its mean size), but for one case whose new search missed the lowest heap, by 2.0 eV.", "doubts": ["Some of these results are doubtful; see the notes after them."], "energies_eV": {"heaped less flat, for the whole cluster (positive if flat is lower)": {"PBEsol": 1.18, "r²SCAN+rVV10": 1.15, "RPBE": 0.75}, "binding per atom, against lone adatoms": {"PBEsol": 0.32, "r²SCAN+rVV10": 0.37, "RPBE": 0.36}, "binding of the last atom, against a lone adatom": {"PBEsol": 0.38, "r²SCAN+rVV10": 0.35, "RPBE": 0.4}, "energy per atom over the bulk metal": {"PBEsol": -0.45, "r²SCAN+rVV10": -0.42, "RPBE": -0.18}, "binding per atom, against free atoms": {"PBEsol": 2.17, "r²SCAN+rVV10": 2.24, "RPBE": 1.52}, "binding against two clusters, of 4 and 2 atoms": {"PBEsol": 0.51, "r²SCAN+rVV10": 0.35, "RPBE": 0.5}, "binding against two clusters, of 3 and 3 atoms": {"PBEsol": 0.64, "r²SCAN+rVV10": 0.72, "RPBE": 0.67}}, "agreement_on_the_sign": {"heaped less flat, for the whole cluster (positive if flat is lower)": "all 3 methods agree", "binding per atom, against lone adatoms": "all 3 methods agree"}, "structures_in_PBEsol": {"surface_cell_ang": [[12.01, 0.0], [0.0, 12.01]], "flat": {"shape": "planar", "raised_atoms": 0, "distances_between_neighbours_ang": [3.01, 3.01, 3.04, 3.04, 3.18, 3.18], "each_atom's_nearest_in_the_slab_ang": ["Mo 2.87, Mo 2.87, Mo 2.90, Mo 2.91", "Mo 2.86, Mo 2.88, Mo 2.89, Mo 2.92", "Mo 2.86, Mo 2.86, Mo 2.88, Mo 2.97", "Mo 2.86, Mo 2.88, Mo 2.89, Mo 2.92", "N 2.11", "N 2.11"], "heights_over_the_clean_slab's_highest_atom_but_H_ang": [1.67, 1.66, 1.7, 1.66, 1.85, 1.85], "largest_move_of_a_slab_atom_but_H_ang": 0.25, "bader_charge_e": 5.95, "atoms'_Hirshfeld_moments_muB": [0.0, 0.0, 0.0, 0.0, 0.0, 0.0], "moment_of_the_cell_muB": 0.0, "work_function_eV": 3.37, "binding_within_the_cluster_lifted_off_and_frozen_eV": 1.48, "binding_of_that_frozen_cluster_to_the_slab_eV": 11.52, "distance_to_its_periodic_image_ang": 6.0, "atoms_from_its_middle_ang": ["Mg -1.98 -1.98 -0.07", "Mg 4.05 -1.95 -0.07", "Mg 1.00 1.00 -0.03", "Mg -1.95 4.05 -0.07", "Mg -2.17 1.05 0.12", "Mg 1.05 -2.17 0.12"], "nearest_slab_atoms_ang": ["N 1.07 -1.99 -1.98", "N -1.99 1.07 -1.98", "Mo -0.37 2.60 -1.97", "Mo 2.60 -0.37 -1.97", "Mo -3.52 -0.52 -1.99", "Mo -0.52 -3.52 -1.99", "Mo -3.47 5.54 -2.01", "Mo 5.55 -3.47 -2.01", "Mo -0.46 -0.46 -2.04", "Mo 5.53 -0.48 -2.07", "Mo -0.48 5.53 -2.07", "Mo -3.46 -3.46 -2.07", "Mo -3.48 2.57 -2.07", "Mo 2.57 -3.48 -2.07", "Mo 2.54 2.54 -2.06"]}, "heaped": {"shape": "three-dimensional", "raised_atoms": 1, "distances_between_neighbours_ang": [3.02, 3.02, 3.08, 3.09, 3.11, 3.11, 3.12, 3.13, 3.14], "each_atom's_nearest_in_the_slab_ang": ["N 2.14", "Mo 2.88, Mo 2.91, Mo 2.93, Mo 3.01", "N 2.14", "Mo 2.88, Mo 2.92, Mo 2.94, Mo 2.96", "Mo 2.86, Mo 2.88, Mo 2.90, Mo 2.91", "Mo 4.35"], "heights_over_the_clean_slab's_highest_atom_but_H_ang": [1.87, 1.73, 1.87, 1.71, 1.66, 4.0], "largest_move_of_a_slab_atom_but_H_ang": 0.26, "bader_charge_e": 4.65, "atoms'_Hirshfeld_moments_muB": [0.0, 0.0, 0.0, 0.0, 0.0, 0.0], "moment_of_the_cell_muB": 0.0, "work_function_eV": 3.63, "binding_within_the_cluster_lifted_off_and_frozen_eV": 2.29, "binding_of_that_frozen_cluster_to_the_slab_eV": 9.53, "distance_to_its_periodic_image_ang": 6.0, "atoms_from_its_middle_ang": ["Mg 0.79 -1.44 -0.27", "Mg 0.75 1.70 -0.41", "Mg -2.35 1.91 -0.27", "Mg -2.22 -1.20 -0.43", "Mg 3.79 -1.24 -0.48", "Mg -0.76 0.26 1.86"], "nearest_slab_atoms_ang": ["N -2.23 1.80 -2.40", "N 0.81 -1.28 -2.40", "Mo 2.34 0.33 -2.39", "Mo -3.75 0.22 -2.41", "Mo 5.29 -2.75 -2.41", "Mo 5.28 0.24 -2.48", "Mo -0.65 3.31 -2.39", "Mo 2.32 -2.75 -2.48", "Mo -0.78 -2.81 -2.40", "Mo -0.71 0.26 -2.49", "Mo -3.70 -2.74 -2.48", "Mo -3.73 3.27 -2.51", "Mo 2.28 3.26 -2.48"]}}, "lone_adatom": {"binding_against_the_free_atom_eV": {"PBEsol": 1.84, "r²SCAN+rVV10": 1.86, "RPBE": 1.15}, "in_PBEsol": {"each_atom's_nearest_in_the_slab_ang": ["Mo 2.87, Mo 2.87, Mo 2.88, Mo 2.89"], "heights_over_the_clean_slab's_highest_atom_but_H_ang": [1.63], "largest_move_of_a_slab_atom_but_H_ang": 0.07, "bader_charge_e": 0.91, "atoms'_Hirshfeld_moments_muB": [0.0], "moment_of_the_cell_muB": 0.0, "work_function_eV": 3.79}}, "free_atom's_unpaired_electrons": {"PBEsol": 0.0, "r²SCAN+rVV10": 0.0, "RPBE": 0.0}, "bulk_metal_cohesive_energy_eV": {"PBEsol": 1.72, "r²SCAN+rVV10": 1.82, "RPBE": 1.33}, "clean_slab_in_PBEsol": {"work_function_eV": 3.91}, "other_runs": "Those of the lone adatom, the clean slab and the other references are in this pair's record of two atoms, and each smaller cluster's in its own.", "notes_on_the_results": {"doubts": ["With 4, 5 and 6 Mg a learned potential gave a lower structure that came too near its periodic image, such as an endless chain, so a larger cell may hold a lower and longer shape.", "The clean slab is magnetic in r²SCAN+rVV10, which may be an artefact, and the energies there include whatever of that magnetism the metal quenches."]}, "run_times": ["relaxations with a learned potential, and not DFT, 5 runs (102 atoms): 1 to 21 s each on one shared H100.", "search for a cluster's structures on the learned potential PET-MAD-S v1.6.0 (102 atoms): 576 s on 8 vCPUs (AMD EPYC).", "search for a cluster's structures on the learned potential PET-OMat-S v1.0.0 (102 atoms): 394 s on 8 vCPUs (AMD EPYC).", "PBEsol points of a first look at a cluster, in the DFT code, 9 runs (102 atoms): 10 to 15 s each on one H100.", "PBEsol points of a first look at a cluster (first steps chosen on PET-MAD-S v1.6.0, corrected to them), in the DFT code, 6 runs (102 atoms): 19 to 32 s each on one H100.", "PBEsol points of a first look at a cluster (first steps chosen on PET-OMat-S v1.0.0, corrected to them), in the DFT code, 6 runs (102 atoms): 17 to 22 s each on one H100.", "PBEsol points that relax a cluster (first steps chosen on PET-OMat-S v1.0.0, corrected to them), in the DFT code, 3 runs (102 atoms): 15 to 29 s each on one H100.", "PBEsol points that relax a cluster (first steps chosen on PET-MAD-S v1.6.0, corrected to them), in the DFT code, 3 runs (102 atoms): 18 to 27 s each on one H100.", "PBEsol points that relax a cluster, with the search for lower states (first steps chosen on PET-OMat-S v1.0.0, corrected to them), in the DFT code, 3 runs (102 atoms): 42 to 43 s each on one H100.", "r²SCAN+rVV10 points that relax a cluster, with the search for lower states (first steps chosen on PET-OMat-S v1.0.0, corrected to them), in the DFT code, 2 runs (102 atoms): 92 to 99 s each on one H100.", "RPBE points that relax a cluster, with the search for lower states (first steps chosen on PET-OMat-S v1.0.0, corrected to them), in the DFT code, 2 runs (102 atoms): 52 to 64 s each on one H100.", "PBEsol single points of a cluster lifted off its slab, with the search for lower states, in the DFT code, 2 runs (6 atoms): 11 to 15 s each on one H100."]}